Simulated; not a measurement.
{"series": "Adsorption of H2O on fluorinated SiO₂", "what_changes": "its form and face", "about": "These values are gathered from the members' own records, and the series may have further members that aren't given here. A pair of members is compared in the methods that have both. The methods disagree on it if two put it in opposite orders, each by more than any stated margin, and it's otherwise too close to tell if one is within that margin. Signs are counted likewise. A percentage is null where the mean size is within the margin. Agreement between methods doesn't show that they're right.", "quantities": [{"quantity": "adsorption energy, in eV", "methods_and_checks": ["Plane-wave PAW DFT, with one adsorbate in a periodic slab's cell. A learned potential proposed the poses, r²SCAN+rVV10 relaxed the best, and the other functionals took its lowest structure, which they relaxed again on metals and left as it was elsewhere, so another form may be lower in them. Each value is for the lowest structure found in which the adsorbate stays whole, counted from the clean slab and the free adsorbate, and is negative for binding. A member that reacted in every start, or in effect in its lowest structure, is missing. Reactions weren't searched for and no barrier was calculated, so a member with no remark on a lower product may be only metastable too. Members can also differ in their cell, as each one's coverage shows, and unlike surfaces in their slab's thickness and in how fully they're ended."], "members": [{"member": "α-quartz SiO₂(0001) with 9.7 F per nm²", "note": "0.7 per nm²; hydrogen-bonded; its class is unchecked against measurements", "r²SCAN+rVV10": -0.36, "rev-vdW-DF2": -0.27, "RPBE-D3": -0.21, "HSE06-D3": -0.28, "ωB97M-V": -0.33}, {"member": "α-cristobalite SiO₂(101) with 4.9 F per nm²", "note": "0.6 per nm²; no bond to the surface; its class is unchecked against measurements", "r²SCAN+rVV10": -0.35, "rev-vdW-DF2": -0.26, "RPBE-D3": -0.24, "HSE06-D3": -0.27, "ωB97M-V": -0.33}, {"member": "amorphous SiO₂ with 4.1 F per nm²", "note": "0.7 per nm²; hydrogen-bonded, reaching below the outermost atoms; counted from a metastable form of the clean slab; its class is unchecked against measurements", "r²SCAN+rVV10": -0.38, "rev-vdW-DF2": -0.32, "RPBE-D3": -0.3, "HSE06-D3": -0.33, "ωB97M-V": -0.37}], "agreement": {"margin": 0.05, "all methods": {"on_each_member's_sign": {"agree": 3, "disagree": 0}, "on_each_pair's_order": {"agree": 0, "disagree": 0, "too_close_to_tell": 3}}, "rev-vdW-DF2 against r²SCAN+rVV10": {"on_each_member's_sign": {"agree": 3, "disagree": 0}, "on_each_pair's_order": {"agree": 0, "disagree": 0, "too_close_to_tell": 3}, "mean_difference": 0.08, "mean_absolute_difference_as_percent_of_the_mean_size": 22.0, "mean_absolute_difference_in_changes_between_members_as_percent_of_their_mean_size": null}, "RPBE-D3 against r²SCAN+rVV10": {"on_each_member's_sign": {"agree": 3, "disagree": 0}, "on_each_pair's_order": {"agree": 0, "disagree": 0, "too_close_to_tell": 3}, "mean_difference": 0.113, "mean_absolute_difference_as_percent_of_the_mean_size": 31.2, "mean_absolute_difference_in_changes_between_members_as_percent_of_their_mean_size": null}, "HSE06-D3 against r²SCAN+rVV10": {"on_each_member's_sign": {"agree": 3, "disagree": 0}, "on_each_pair's_order": {"agree": 0, "disagree": 0, "too_close_to_tell": 3}, "mean_difference": 0.07, "mean_absolute_difference_as_percent_of_the_mean_size": 19.3, "mean_absolute_difference_in_changes_between_members_as_percent_of_their_mean_size": null}, "ωB97M-V against r²SCAN+rVV10": {"on_each_member's_sign": {"agree": 3, "disagree": 0}, "on_each_pair's_order": {"agree": 0, "disagree": 0, "too_close_to_tell": 3}, "mean_difference": 0.02, "mean_absolute_difference_as_percent_of_the_mean_size": 5.5, "mean_absolute_difference_in_changes_between_members_as_percent_of_their_mean_size": null}}}]}